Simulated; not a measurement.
{"formula": "BaB5O7F3", "space_group": "Cmc2_1", "property": "elastic stiffness", "method": {"name": "r²SCAN, from the stresses under strains of about 1% with the atoms relaxed, at 0 K", "program": "dft", "known_error": "In our tests of r²SCAN on semiconductors and insulators without moments, the bulk modulus was typically 6% from the measured one (167 crystals), and the shear modulus 4%, mostly too high (57)."}, "notes": ["The constants are the independent ones, in Voigt's notation, with x along a and y in the plane of a and b.", "The first three moduli are a polycrystal's, as Hill's means of Reuss's and Voigt's bounds, and they give the sound speeds and the Debye temperature. The hydrostatic bulk modulus is a single crystal's, in the limit of zero pressure. The minimum conductivity is Cahill's estimate of what vibrations alone would carry in the same solid fully disordered, at high temperature, and isn't the crystal's.", "An elastically stable crystal can still have unstable vibrations.", "The remaining notes are on the crystal's structure and ground state.", "The gap in r²SCAN is typically 20 to 30% too narrow, by our tests."], "caution": "Some of these results are doubtful; see the notes after them.", "structure": {"cell": {"a": 10.194, "b": 9.026, "c": 8.27}, "sites": [["Ba", "4a", 0, 0.2527, 0], ["B", "4a", 0, 0.327, 0.3905], ["B", "8b", 0.1356, 0.1524, 0.5814], ["B", "8b", 0.2294, 0.2633, 0.3262], ["O", "4a", 0, 0.1995, 0.5112], ["O", "8b", 0.1129, 0.3245, 0.2845], ["O", "8b", 0.1579, 0.2224, 0.7368], ["O", "8b", 0.2388, 0.1867, 0.4683], ["F", "4a", 0, 0.4579, 0.4841], ["F", "8b", 0.1301, -0.0032, 0.6017]], "relaxed_in": "r²SCAN", "starting_structure": "a guess, made by putting other elements into another crystal's structure, and relaxing or resizing it with learned potentials"}, "values": {"bulk_modulus_GPa": 31.9, "shear_modulus_GPa": 25.5, "young_modulus_GPa": 60.4, "poisson_ratio": 0.18, "elastically_stable": true, "elastic_constants_GPa": {"C11": 183, "C12": 3.8, "C13": 14.1, "C22": 59.6, "C23": 4.2, "C33": 47.7, "C44": 7.1, "C55": 89.5, "C66": 5.6}, "density_g_per_cm3": 3.15, "hydrostatic_bulk_modulus_GPa": 26.7, "bulk_modulus_bounds_GPa": [26.7, 37.1], "shear_modulus_bounds_GPa": [12.7, 38.3], "universal_anisotropy_index": 10, "bulk_over_shear_modulus": 1.25, "young_moduli_along_x_y_z_GPa": [178, 59.2, 46.4], "linear_compressibilities_along_x_y_z_per_TPa": [3.73, 15.2, 18.5], "longitudinal_sound_speed_km_per_s": 4.58, "transverse_sound_speed_km_per_s": 2.85, "mean_sound_speed_km_per_s": 3.14, "debye_temperature_K": 409, "minimum_lattice_thermal_conductivity_W_per_m_K": 1.1}, "ground_state": {"method": "r²SCAN", "program": "dft", "energy_above_hull_meV_per_atom": 2, "magnetic_order": "none"}, "notes_on_the_results": {"notes": ["The crystal is so anisotropic that its polycrystal's moduli are only a rough guide."]}, "run_times": {"this_property": ["r²SCAN relaxation in a fixed cell for the elastic constants, 7 runs (32 atoms, 60 k-points): from 17 s (2 steps) to 49 s (7 steps) on 16 vCPUs (AMD EPYC), summing to 4.4 min."]}}